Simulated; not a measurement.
{"series": "Pairs of Zr on a site of Ga with a defect on a site of O in β-Ga2O3, at the charge +1", "what_changes": "the partner", "about": "These values are gathered from the members' own records, and the series may have further members that aren't given here. A pair of members is compared in the methods that have both. The methods disagree on it if two put it in opposite orders, each by more than any stated margin, and it's otherwise too close to tell if one is within that margin. Signs are counted likewise. A percentage is null where the mean size is within the margin. Agreement between methods doesn't show that they're right.", "quantities": [{"quantity": "the relaxation volume with the Fermi level tied to the conduction band's edge, in Å³", "methods_and_checks": ["Plane-wave PAW DFT, from supercells' stresses, with each method on its own lattice. Against measurements, and as a share of their mean size, HSE06 missed the volumes of 12 dopants in Si, Ge, GaAs and diamond by 20% on average, the pressure shifts of 16 levels in Si, Ge, GaAs and InP by 19%, and the traceless dipoles of 6 defects in Si and diamond by 26%, with every clear sign right. Most of those levels' shifts are largely the band's own. No other host was checked, and so no oxide or nitride."], "members": [{"member": "C on a site of O", "note": "In the search this pair lay above its separated parts at every Fermi level, so it isn't bound, and would last only while they can't move.", "HSE06": 19.0, "DD-r²SCAN": 19.0, "r²SCAN": 18.8}, {"member": "N on a site of O", "note": "In the search this pair lay above its separated parts at every Fermi level, so it isn't bound, and would last only while they can't move.", "HSE06": 17.9, "DD-r²SCAN": 17.8, "r²SCAN": 17.4}], "agreement": {"margin": 0.7, "all methods": {"on_each_member's_sign": {"agree": 2, "disagree": 0}, "on_each_pair's_order": {"agree": 1, "disagree": 0}}, "DD-r²SCAN against HSE06": {"on_each_member's_sign": {"agree": 2, "disagree": 0}, "on_each_pair's_order": {"agree": 1, "disagree": 0}, "mean_difference": -0.05, "mean_absolute_difference_as_percent_of_the_mean_size": 0.3, "mean_absolute_difference_in_changes_between_members_as_percent_of_their_mean_size": 9.1}, "r²SCAN against HSE06": {"on_each_member's_sign": {"agree": 2, "disagree": 0}, "on_each_pair's_order": {"agree": 1, "disagree": 0}, "mean_difference": -0.35, "mean_absolute_difference_as_percent_of_the_mean_size": 1.9, "mean_absolute_difference_in_changes_between_members_as_percent_of_their_mean_size": 27.3}}}]}